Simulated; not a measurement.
{"formula": "Ta4ZnSi", "space_group": "I422", "property": "Bader charges", "method": {"name": "r²SCAN, with Bader's analysis of the density", "program": "our DFT code", "known_error": "In our tests on over 100 crystals, our DFT code's and VASP's mean charges of an element differed by 0.01 e in the median, and by about 0.3 e at most, in perchlorates, where our DFT code's match a calculation with all the electrons."}, "notes": ["A Bader charge is not an oxidation state: in a salt it's usually smaller, and in an alloy it also counts how the atoms share the space.", "Our own script averages the atoms' charges, and gives any maximum of the density on a bond between two like atoms of a non-metal or metalloid to those atoms.", "Electrons between the atoms, as in an electride, count as an atom's unless the density has a maximum there.", "The values leave out spin–orbit coupling."], "values": {"mean_charges_e": {"Ta": 0.63, "Zn": -1.06, "Si": -1.45}, "mean_basin_volumes_Å3": {"Ta": 16.5, "Zn": 14.4, "Si": 16.9}}, "structure": {"cell": {"a": 6.225, "c": 5.028}, "sites": [["Ta", "8j", 0.1587, 0.6587, 0.25], ["Zn", "2a", 0, 0, 0], ["Si", "2b", 0, 0, 0.5]], "relaxed_in": "r²SCAN", "starting_structure": "a guess, made by putting other elements into another crystal's structure, and relaxing or resizing it with learned potentials"}, "ground_state": {"method": "r²SCAN", "program": "our DFT code", "energy_above_hull_meV_per_atom": 12, "magnetic_order": "none"}, "run_times": {"this_property": ["Our DFT code, r²SCAN single point with Bader charges (6 atoms, 864 k-points): 28 s on 4 vCPUs (AMD EPYC)."]}}